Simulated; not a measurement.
{"formula": "Fr2AuO2", "space_group": "I4/mmm", "property": "plasma frequency and Fermi velocity", "method": {"name": "r²SCAN+rVV10", "program": "The DFT code and BoltzTraP2 26.3.1", "known_error": "In our tests on 28 metals, its plasma frequencies missed the measured ones by 13% in the median and were mostly too high, most of all in the magnets Fe and FeSn, at 1.7 and 2.6 times the measured."}, "notes": ["BoltzTraP2 interpolated the bands from 605 irreducible k-points. The sums over the Fermi surface are at 300 K, without spin–orbit coupling, averaged over magnetic domains. The plasma frequency is Drude's, unscreened. All electrons are taken to have one mean free path λ, which isn't calculated. Correlations that make electrons heavier are left out.", "These are the figures of the magnetic order that is given, and can change much with that order.", "The remaining notes are on the crystal's structure and ground state.", "Nearly all the compounds of Fr from which the hull is built are copies of like elements' compounds, so a missing competing phase is likelier than usual.", "Without a U, r²SCAN+rVV10 can turn an insulating oxide or halide with moments into a metal.", "r²SCAN+rVV10 can give a metal moments that are too large, or that the real one lacks, and can choose the wrong order."], "caution": "The crystal's structure or ground state is in some doubt; see the notes after the results.", "values": {"plasma_frequency_eV": 0.8, "rms_fermi_velocity_1e5_m_per_s": 1.36, "resistivity_times_mean_free_path_1e-16_ohm_m2": 108, "lowest_plasma_frequency_eV": 0.22, "highest_plasma_frequency_eV": 0.97, "resistivity_times_mean_free_path_along_best_axis_1e-16_ohm_m2": 74.3, "resistivity_times_mean_free_path_along_worst_axis_1e-16_ohm_m2": null, "spin_polarisation_of_current_percent": -100}, "structure": {"cell": {"a": 4.432, "c": 14.309}, "sites": [["Fr", "4e", 0, 0, 0.3474], ["Au", "2a", 0, 0, 0], ["O", "4e", 0, 0, 0.1339]], "relaxed_in": "r²SCAN+rVV10", "starting_structure": "a guess, made by putting other elements into another crystal's structure, with its cell estimated from like compounds, by learned potentials and a fit to DFT's volumes"}, "ground_state": {"method": "r²SCAN+rVV10", "program": "dft", "energy_above_hull_meV_per_atom": 6, "magnetic_order": "ferromagnetic", "kind_of_order_is_decided_in_this_method": false}, "notes_on_the_results": {"notes": ["The plasma frequency is 0.97 eV in the ab plane and 0.22 along c, with a root mean square of 0.80.", "The resistivity times λ is 74.3 × 10⁻¹⁶ Ω m² in the ab plane and 1100 along c, with a harmonic mean of 108. A product of over 999 isn't given as a value, since it is only rough, and the k-mesh's noise can make it far too low.", "The mean plasma frequency is 0.00 eV for the majority spin and 0.80 eV for the minority spin, which add in squares. In these sums the two spins have 0.00 and 0.38 states per eV and atom. With one relaxation time, the current's spin polarisation is 100%, in favour of the minority spin.", "The remaining notes are on the crystal's structure and ground state.", "A distortion to a lower symmetry strains the crystal by up to 1.6%, which is averaged out in the structure that is given."]}, "run_times": {"this_property": ["r²SCAN+rVV10 single point with band energies, 5 runs (5 atoms, 720 k-points, spin-polarised): from 20 s (bands at 320 k-points) to 54 s (bands at 278 k-points) on 16 vCPUs, summing to 2.9 min.", "BoltzTraP2, band interpolation and Boltzmann transport, 3 runs (5 atoms, 3 bands): from 3 s (98 irreducible k-points) to 5 s (605 irreducible k-points) on 4 vCPUs (AMD EPYC), summing to 12 s.", "Together these used 47 vCPU-minutes."]}}